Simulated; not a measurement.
{"property": "how strain changes a point defect's energies", "host": "monoclinic ZrO2", "formula": "ZrO2", "defect": "C on a site of O paired with Sr on a site of Zr", "symbol": "C_O–Sr_Zr", "method": "Plane-wave PAW DFT, in a supercell of 144 sites with one k-point away from Γ, Gaussian smearing of 0.01 eV and no symmetry, at 0 K and without vibrations, dispersion or spin–orbit coupling. Each charge starts from its own lowest site, structure and spin, which a search of many sites, rebonded shapes and random moves had found in r²SCAN and HSE06, without strain and with an older build. HSE06 relaxed the atoms to 0.005 eV/Å without strain, and to 0.01 at each strain of the series. DD-r²SCAN and r²SCAN each moved the atoms again, without strain. Each method has its own lattice and elastic constants, and its cutoff's middle is 510 eV in HSE06, 570 eV in DD-r²SCAN and 570 eV in r²SCAN. DD-r²SCAN is a dielectric-dependent global hybrid on r²SCAN, whose 20.6% of exact exchange is the inverse of r²SCAN's optical permittivity. Each relaxed cell was searched for lower electronic states, with an open shell's net spin held. A strained one starts from the unstrained structure and magnetic order, so another form may come lower under strain. Dipoles come from the stress less the perfect supercell's, averaged over the defect's own symmetry. Charged formation energies have Kumagai and Oba's correction, with r²SCAN's static permittivity and its slope in the strain. Their dipoles take the band edge's own slope, in place of the program's estimated offset.", "known_error": "Against measurements, and as a share of their mean size, HSE06 missed the volumes of 12 dopants in Si, Ge, GaAs and diamond by 20% on average, the pressure shifts of 16 levels in Si, Ge, GaAs and InP by 19%, and the traceless dipoles of 6 defects in Si and diamond by 26%, with every clear sign right. Most of those levels' shifts are largely the band's own. No other host was checked, and so no oxide or nitride.", "definitions": "Strain and stress are positive in tension. The conventional cell's a lies along x and its b in the plane of x and y, and tensors are listed as xx, yy, zz, yz, xz and xy. The elastic dipole is minus the formation energy's slope in the strain, with the atoms' chemical potentials fixed. The relaxation volume is that energy's slope in the pressure, where 1 Å³ is 6.24 meV/GPa. It's the crystal's change of volume at a fixed number of sites. An atom's listed neighbours are only its nearest, and may leave out bonds that are over about a tenth longer. A charged defect's values depend on where its electrons go, and have the Fermi level tied to the valence band's top unless they name the conduction band. Where a strain splits either edge, dipoles and slopes take its mean, while the series takes the highest valence state and the lowest conduction one. Under biaxial strain the crystal is a film on the named plane with a free face, and under uniaxial stress a bar along the named direction with free sides, both by linear elasticity. The values hold only for the printed form and its copies under the host's symmetry. Any form on an unlike site or along an unlike bond wasn't strained, though it can lie close in energy and have slopes of the other sign.", "notes": ["By the search it can also take the charge -4, -2 and +4, at which it wasn't strained.", "All the methods share a supercell and k-point that needn't have the host's symmetry. Where an unpaired electron has nearly equal orbitals to choose from, that can pick one or turn the dipole."], "host_crystal": {"space_group": "P2_1/c", "a_b_c_Å": {"HSE06": [5.15, 5.197, 5.323], "DD-r²SCAN": [5.135, 5.199, 5.305], "r²SCAN": [5.153, 5.225, 5.33]}, "β_in_HSE06_degrees": 99.6, "volume_per_atom_Å3": {"HSE06": 11.71, "DD-r²SCAN": 11.65, "r²SCAN": 11.8}, "bulk_modulus_GPa": {"HSE06": 203, "DD-r²SCAN": 185, "r²SCAN": 176}, "elastic_constants_in_HSE06_GPa": {"C11": 344, "C12": 177, "C13": 107, "C15": 45, "C22": 393, "C23": 170, "C25": -6, "C33": 293, "C35": 1, "C44": 87, "C46": -10, "C55": 92, "C66": 130}, "band_gap_eV": {"HSE06": 5.3, "DD-r²SCAN": 6.02, "r²SCAN": 4.15}, "gap_under_pressure_meV_per_GPa": {"HSE06": -3.6, "DD-r²SCAN": 1.9, "r²SCAN": 0.8}, "dipole_to_add_per_unit_charge_for_the_conduction_band_in_HSE06_eV": [0.1, 3.7, -3.5, 0.0, -2.1, 0.0]}, "states": [{"charge": 2, "net_spin_μB": 0, "structure_in_HSE06": {"point_group_within_0.1_Å": "1", "in_words": "One Sr has 6 O at 2.33 to 2.46 Å and 1 C at 2.93 Å, and lies on a site of Zr, which in the perfect crystal has 7 neighbours at a mean 2.15 Å. One C lies between the sites, with 2 O at 1.30 Å and 1 Zr at 2.36 Å. A site of O, which in the perfect crystal has 3 neighbours at a mean 2.08 Å, is empty, with 1 Sr at 2.00 Å and 2 Zr at 2.31 to 2.37 Å from its middle. The host's other largest moves are O by 0.58 Å, O by 0.44 Å, Zr by 0.37 Å and O by 0.30 Å.", "nearest_atoms_Å": ["Sr 0.67 -0.39 0.03", "C -0.20 2.31 -0.67", "O -0.45 3.15 0.30", "O -0.95 1.26 -0.56", "Zr -2.42 -3.09 0.34", "O 1.47 1.24 1.49", "O 1.75 -1.56 1.74", "Zr 1.12 2.63 -2.61", "O -0.24 -1.20 -1.95", "Zr 0.35 -2.65 2.77", "O 2.38 -1.60 -1.11", "O 2.00 1.21 -1.30", "O 0.07 4.36 -2.08", "Zr -2.56 2.24 0.49"]}, "Bader_charges_and_volumes_in_HSE06": "Sr +1.59 e and 16.2 Å³; C +1.22 e and 6.1 Å³; the perfect host's O -1.36 e and 12.7 Å³; the perfect host's Zr +2.73 e and 9.8 Å³", "elastic_dipole_eV": {"HSE06": [16.7, 22.0, 21.4, -0.5, 6.9, 0.3], "DD-r²SCAN": [15.6, 22.2, 19.7, -0.5, 7.4, 0.0], "r²SCAN": [15.2, 21.5, 19.2, -0.4, 7.0, 0.0]}, "relaxation_volume_Å3": {"HSE06": 14.4, "DD-r²SCAN": 13.7, "r²SCAN": 14.2}, "relaxation_volume_with_the_Fermi_level_at_the_conduction_band_Å3": {"HSE06": 13.3, "DD-r²SCAN": 14.3, "r²SCAN": 14.4}, "slopes_of_the_formation_energy": {"meV_per_%_of_biaxial_strain": {"(0 0 1)": {"HSE06": -155, "DD-r²SCAN": -152, "r²SCAN": -149}}, "meV_per_%_of_strain_under_uniaxial_stress": {"[1 0 0]": {"HSE06": -15, "DD-r²SCAN": -12, "r²SCAN": -12}}}}, {"charge": 0, "net_spin_μB": 0, "structure_in_HSE06": {"point_group_within_0.1_Å": "1", "in_words": "One Sr has 6 O at 2.28 to 2.55 Å and 1 C at 2.78 Å, and lies 0.25 Å from a site of Zr, which in the perfect crystal has 7 neighbours at a mean 2.15 Å. One C lies between the sites, with 2 O at 1.44 to 1.53 Å and 2 Zr at 2.17 to 2.30 Å. A site of O, which in the perfect crystal has 3 neighbours at a mean 2.08 Å, is empty, with 1 Sr at 1.82 Å, 1 Zr at 2.15 Å and 1 Zr at 2.44 Å from its middle. The host's other largest moves are O by 0.46 Å, Zr by 0.38 Å and O by 0.34 Å.", "nearest_atoms_Å": ["Sr -1.43 -0.42 -0.24", "C 1.28 -0.04 0.22", "O 1.72 -1.37 0.57", "O 2.29 0.83 0.98", "Zr 1.38 2.03 -0.77", "Zr 0.74 -0.21 2.31", "O -0.39 -2.28 -1.03", "O -2.39 1.03 -1.80", "O -2.84 1.10 1.03", "O -0.91 -1.20 1.97", "O -3.27 -1.78 0.85", "O -2.80 -1.70 -1.98"]}, "Bader_charges_and_volumes_in_HSE06": "Sr +1.60 e and 15.1 Å³; C -0.09 e and 10.4 Å³", "elastic_dipole_eV": {"HSE06": [15.7, 16.3, 19.3, 2.4, 0.4, -3.8], "DD-r²SCAN": [14.1, 16.0, 16.1, 2.4, 1.2, -3.7], "r²SCAN": [13.9, 15.3, 15.8, 2.4, 1.1, -3.5]}, "relaxation_volume_Å3": {"HSE06": 13.8, "DD-r²SCAN": 12.9, "r²SCAN": 13.4}, "slopes_of_the_formation_energy": {"meV_per_%_of_biaxial_strain": {"(0 0 1)": {"HSE06": -136, "DD-r²SCAN": -133, "r²SCAN": -128}}, "meV_per_%_of_strain_under_uniaxial_stress": {"[1 0 0]": {"HSE06": -64, "DD-r²SCAN": -59, "r²SCAN": -59}}}}, {"charge": -1, "net_spin_μB": 1, "structure_in_HSE06": {"point_group_within_0.04_Å": "1", "in_words": "One Sr has 6 O at 2.28 to 2.49 Å and 1 C at 2.88 Å, and lies on a site of Zr, which in the perfect crystal has 7 neighbours at a mean 2.15 Å. One C has 1 O at 1.43 Å and 2 Zr at 2.15 to 2.27 Å, and lies 0.89 Å from a site of O, which in the perfect crystal has 3 neighbours at a mean 2.08 Å. The host's other largest moves are O by 0.58 Å and O by 0.30 Å. The largest moments, in μB, are 0.55 on C.", "nearest_atoms_Å": ["Sr 0.34 -0.34 1.37", "C -0.36 0.36 -1.34", "O -0.20 0.88 -2.67", "Zr 1.00 2.02 -1.16", "Zr -2.24 -0.79 -0.86", "O -1.62 -1.42 0.97", "O -0.88 1.42 2.17", "O 1.14 -1.89 2.96", "O 1.62 -1.97 0.13", "O 2.10 0.98 0.33", "O 1.57 0.86 3.17"]}, "Bader_charges_and_volumes_in_HSE06": "Sr +1.59 e and 14.6 Å³; C -0.49 e and 13.6 Å³", "elastic_dipole_eV": {"HSE06": [29.9, 22.3, 12.1, 3.3, 1.7, 1.9], "DD-r²SCAN": [30.9, 23.1, 13.3, 3.5, 1.7, 1.9], "r²SCAN": [29.5, 22.1, 12.7, 3.3, 1.7, 1.8]}, "relaxation_volume_Å3": {"HSE06": 16.0, "DD-r²SCAN": 17.7, "r²SCAN": 17.9}, "relaxation_volume_with_the_Fermi_level_at_the_conduction_band_Å3": {"HSE06": 16.6, "DD-r²SCAN": 17.4, "r²SCAN": 17.8}, "slopes_of_the_formation_energy": {"meV_per_%_of_biaxial_strain": {"(0 0 1)": {"HSE06": -401, "DD-r²SCAN": -399, "r²SCAN": -381}}, "meV_per_%_of_strain_under_uniaxial_stress": {"[1 0 0]": {"HSE06": -185, "DD-r²SCAN": -194, "r²SCAN": -185}}}}], "levels": [{"transition": "(+2/0)", "notes": ["These charges' lowest forms are different centres, on unlike sites, along unlike axes or with their parts exchanged. So this level and its shifts hold only if the defect can move from one to the other."], "above_the_valence_band_eV": {"HSE06": 3.25, "DD-r²SCAN": 3.6, "r²SCAN": 2.46}, "growth_of_its_distance_from_the_valence_band_meV_per_GPa": {"HSE06": -2, "DD-r²SCAN": -2, "r²SCAN": -3}, "growth_of_its_distance_from_the_conduction_band_meV_per_GPa": {"HSE06": -1, "DD-r²SCAN": 4, "r²SCAN": 3}}, {"transition": "(0/-1)", "notes": ["These charges' lowest forms are different centres, on unlike sites, along unlike axes or with their parts exchanged. So this level and its shifts hold only if the defect can move from one to the other."], "above_the_valence_band_eV": {"HSE06": 3.34, "DD-r²SCAN": 3.59, "r²SCAN": 2.49}, "growth_of_its_distance_from_the_valence_band_meV_per_GPa": {"HSE06": 14, "DD-r²SCAN": 30, "r²SCAN": 28}, "growth_of_its_distance_from_the_conduction_band_meV_per_GPa": {"HSE06": -17, "DD-r²SCAN": -28, "r²SCAN": -27}}], "agreement_of_the_methods": "Each of the defect's volumes and slopes has 3 methods. Of the 14 that aren't close to zero, they differ on the sign of 1 (the shift of (+2/0) from the conduction band), and their range is a median 7% of the largest size. They agree on the order of the charges' volumes.", "series_in_HSE06": {"hydrostatic_pressure": {"volume_change_%": [-1.5, 0.0, 1.5], "pressure_GPa": [2.91, 0.0, -3.05], "band_gap_eV": [5.294, 5.296, 5.311], "charge_+2": {"change_in_formation_energy_meV": [255, 0, -290], "the_same_at_the_conduction_band_meV": [251, 0, -260], "mean_distance_from_Sr_to_its_6_nearest_O_Å": [2.363, 2.372, 2.382], "mean_distance_from_C_to_its_2_nearest_O_Å": [1.3, 1.3, 1.301]}, "charge_0": {"change_in_formation_energy_meV": [233, 0, -284], "mean_distance_from_Sr_to_its_6_nearest_O_Å": [2.416, 2.423, 2.432], "mean_distance_from_C_to_its_2_nearest_O_Å": [1.487, 1.487, 1.487]}, "charge_-1": {"change_in_formation_energy_meV": [311, 0, -296], "mean_distance_from_Sr_to_its_6_nearest_O_Å": [2.361, 2.376, 2.393], "mean_distance_from_C_to_its_1_nearest_O_Å": [1.43, 1.432, 1.435]}, "(+2/0)_between_different_centres_above_the_valence_band_eV": [3.238, 3.249, 3.252], "(0/-1)_between_different_centres_above_the_valence_band_eV": [3.417, 3.339, 3.328]}, "biaxial_strain_on_(0 0 1)": {"strain_%": [-2.0, -1.0, 0.0, 1.0, 2.0], "stress_GPa": [-8.19, -4.09, 0.0, 3.97, 7.74], "volume_change_per_unit_strain": 1.05, "band_gap_eV": [5.553, 5.396, 5.296, 5.226, 5.17], "rise_of_the_valence_top_beyond_its_mean_slope_meV": [-42, -12, 0, -10, -36], "charge_+2": {"change_in_formation_energy_meV": [210, 122, 0, -175, -394], "the_same_at_the_conduction_band_meV": [723, 322, 0, -315, -646], "mean_distance_from_Sr_to_its_6_nearest_O_Å": [2.367, 2.369, 2.372, 2.376, 2.381], "mean_distance_from_C_to_its_2_nearest_O_Å": [1.299, 1.3, 1.3, 1.301, 1.301]}, "charge_0": {"change_in_formation_energy_meV": [257, 133, 0, -142, -298], "mean_distance_from_Sr_to_its_6_nearest_O_Å": [2.402, 2.414, 2.423, 2.432, 2.442], "mean_distance_from_C_to_its_2_nearest_O_Å": [1.48, 1.485, 1.487, 1.49, 1.49]}, "charge_-1": {"change_in_formation_energy_meV": [796, 405, 0, -396, -780], "mean_distance_from_Sr_to_its_6_nearest_O_Å": [2.357, 2.364, 2.376, 2.39, 2.406], "mean_distance_from_C_to_its_1_nearest_O_Å": [1.433, 1.432, 1.432, 1.432, 1.431]}, "(+2/0)_between_different_centres_above_the_valence_band_eV": [3.273, 3.255, 3.249, 3.266, 3.297], "(0/-1)_between_different_centres_above_the_valence_band_eV": [3.879, 3.611, 3.339, 3.085, 2.857], "notes": ["At +1% and +2%, the two levels of the charge 0 are in reverse order, so these forms give it no stable range there, though another of its centres might."]}, "uniaxial_stress_along_[1 0 0]": {"strain_%": [-1.0, 0.0, 1.0], "stress_GPa": [-2.3, 0.0, 2.43], "volume_change_per_unit_strain": 0.47, "band_gap_eV": [5.296, 5.296, 5.285], "charge_+2": {"change_in_formation_energy_meV": [6, 0, -25], "the_same_at_the_conduction_band_meV": [5, 0, -47], "mean_distance_from_Sr_to_its_6_nearest_O_Å": [2.372, 2.372, 2.372], "mean_distance_from_C_to_its_2_nearest_O_Å": [1.3, 1.3, 1.301]}, "charge_0": {"change_in_formation_energy_meV": [54, 0, -73], "mean_distance_from_Sr_to_its_6_nearest_O_Å": [2.423, 2.423, 2.424], "mean_distance_from_C_to_its_2_nearest_O_Å": [1.488, 1.487, 1.486]}, "charge_-1": {"change_in_formation_energy_meV": [180, 0, -188], "mean_distance_from_Sr_to_its_6_nearest_O_Å": [2.37, 2.376, 2.383], "mean_distance_from_C_to_its_1_nearest_O_Å": [1.432, 1.432, 1.433]}, "(+2/0)_between_different_centres_above_the_valence_band_eV": [3.274, 3.249, 3.225], "(0/-1)_between_different_centres_above_the_valence_band_eV": [3.465, 3.339, 3.225]}}, "run_times": ["HSE06 relaxation and search for lower states of the perfect supercell, in the DFT code (144 atoms): 37 s on one H200.", "HSE06 relaxation and search for lower states, in the DFT code, 3 runs (144 atoms): 32 to 43 s each on one H100.", "HSE06 relaxations and searches for lower states under strain of the perfect supercell, in the DFT code, 2 runs (144 atoms): 54 to 107 s each on one H100.", "HSE06 relaxations and searches for lower states under strain of the perfect supercell, in the DFT code (144 atoms): 51 s on one H200.", "HSE06 relaxations and searches for lower states under strain, in the DFT code, 3 runs (144 atoms): 226 to 228 s each on one H100.", "DD-r²SCAN relaxation and search for lower states of the perfect supercell, in the DFT code (144 atoms): 49 s on one H200.", "DD-r²SCAN relaxation and search for lower states, in the DFT code, 3 runs (144 atoms): 45 to 48 s each on one H100.", "r²SCAN relaxation and search for lower states of the perfect supercell, in the DFT code (144 atoms): 147 s on 8 vCPUs (AMD EPYC).", "r²SCAN relaxation and search for lower states, in the DFT code, 3 runs (144 atoms): 323 to 448 s each on 8 vCPUs (AMD EPYC 9755)."]}